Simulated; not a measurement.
{"formula": "RbTlH2Cl4", "space_group": "I422", "property": "lattice thermal conductivity", "of": {"temperature_K": 300}, "method": {"name": "harmonic phonons by finite displacements in r²SCAN+rVV10", "program": "Our DFT code for the forces and phonopy 4.13 for the interpolation, with our own scripts for the force constants and sums", "known_error": "In our tests of r²SCAN, 11 of 136 crystals with a measured structure had an imaginary mode, and in 7 crystals whose lowest mode was at 20i to 73i cm⁻¹, VASP's lay within 9 cm⁻¹ of it."}, "notes": ["Wavevectors q are in the reciprocal axes of the conventional cell.", "The vibrations are calculated without spin–orbit coupling, which can shift them with such heavy atoms.", "The remaining notes are on the crystal's structure and ground state.", "Without spin–orbit coupling, the gap in r²SCAN+rVV10 of a halide of Tl or Pb is typically about 10% too narrow.", "With spin–orbit coupling a gap in r²SCAN+rVV10 is usually too narrow, so it needn't be nearer the real one than the gap without."], "structure": {"cell": {"a": 7.017, "c": 7.941}, "sites": [["Rb", "2a", 0, 0, 0], ["Tl", "2b", 0, 0, 0.5], ["H", "4d", 0, 0.5, 0.25], ["Cl", "8j", 0.1567, 0.6567, 0.25]], "relaxed_in": "r²SCAN+rVV10", "starting_structure": "a guess, made by putting other elements into another crystal's structure, and relaxing or resizing it with learned potentials"}, "values": {"conductivity_W_per_m_K": null}, "ground_state": {"method": "r²SCAN+rVV10", "program": "our DFT code", "energy_above_hull_meV_per_atom": 1, "magnetic_order": "none"}, "notes_on_the_results": {"notes": ["No conductivity was calculated, since the Boltzmann equation needs every phonon to be real.", "There are imaginary modes at 2 of the 7 wavevectors that were calculated. The lowest calculated mode is 17i cm⁻¹ at the zone-boundary point q = (0, 0, 1). It has 95% of its kinetic energy on Tl, and moves the atoms mostly perpendicular to c. Tl moves furthest. So the crystal would probably distort at 0 K, unless zero-point motion prevents it. Heat can make such a structure stable, which harmonic phonons can't show."]}, "run_times": {"this_property": ["Our DFT code, r²SCAN+rVV10 single point, 11 runs (8 atoms, 4×4×4 k-mesh): 10 to 15 s each on 4 vCPUs (Intel Xeon), summing to 2.5 min.", "Our DFT code, r²SCAN+rVV10 single point, 38 runs: from 6 s to 21 s (both of those: 16 atoms, 32 k-points) on 16 vCPUs, summing to 6.7 min.", "Our DFT code, r²SCAN DFPT permittivity and Born charges with their ground state (8 atoms, 75 k-points, further k-points of its own for the field's response): 13 s on 4 vCPUs (Intel Xeon).", "phonopy, phonon spectrum and thermal properties from given force constants (8 atoms): 2 s on 4 vCPUs (AMD EPYC).", "phonopy, phonon density of states from given force constants (8 atoms): 1 s on 4 vCPUs (AMD EPYC).", "Together these used 2.0 vCPU-hours."]}}